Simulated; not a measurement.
{"formula": "Ca2Pd9Sn3", "space_group": "Cmcm", "property": "orbital make-up of the electronic states", "method": {"name": "r²SCAN, with Löwdin's projections of the states", "program": "our DFT code", "known_error": "In our tests on 61 crystals, our DFT code and VASP agreed within 0.05 eV on a centre and 1 point on a share nine times in ten, but another choice of orbitals often changes a share by 10 to 60% of itself, and typically moves a centre by 0.1 eV, or by 0.3 for an early metal's d and 0.7 for a metal's p."}, "notes": ["Our DFT code projects the states on free atoms' orbitals, made orthogonal by Löwdin's method, and our own script averages over energy, so counts and shares are approximate.", "A shell's centre is the mean energy of the middle 80% of its filled states, over all its element's atoms, and its marks are the means around their 10% and 90% points. Its count includes its share of the bonds, so a formally empty shell has one too.", "Energies are from the Fermi level, and states are counted down to −12 eV, or −17 for Sn 5s and Sn 5p. A shell may have gaps between its marks, so its centre is a mean and needn't be a level. Weight in a distant band can pull a mark far out, and the centre too.", "Densities of states are of both spins, and are converged to about 5%, except beside narrow peaks and in dips. Those at the Fermi level are averaged over about 0.1 eV, so beside a steep edge they take in its tail.", "The rest of the states lies in shells that aren't named, such as most elements' outer s, or in no orbital, as between the atoms. Most metals' empty p shells aren't projected on, so their neighbours' counts and shares take in part of that weight.", "The empty d shell of Ca is projected on for the shares, and not for the counts.", "The d shell of Ca is wide enough to take in part of the neighbours' states, so its weight at the Fermi level can be too high.", "These states are calculated without spin–orbit coupling, which would split Sn 5p."], "values": {"filled_shells": {"Pd 4d": {"electrons_per_atom": 9.4, "centre_eV": -2.92, "lower_mark_eV": -4.6, "upper_mark_eV": -1.4}, "Sn 5s": {"electrons_per_atom": 1.4, "centre_eV": -8.12, "lower_mark_eV": -9.3, "upper_mark_eV": -2.2}, "Sn 5p": {"electrons_per_atom": 2.8, "centre_eV": -3.62, "lower_mark_eV": -5.4, "upper_mark_eV": -0.6}}, "states_at_the_fermi_level_per_eV_per_atom": 0.42, "mean_states_per_eV_per_atom_in_ranges_from_the_fermi_level": {"−1.5 to 0 eV": 0.58, "−0.3 to 0 eV": 0.43, "0 to 0.3 eV": 0.45, "0 to 1.5 eV": 0.37}, "shares_at_the_fermi_level_percent": {"Pd 4d": 42, "Sn 5p": 29, "Ca 3d": 7, "Sn 5s": 4, "the rest": 18}, "states_at_the_fermi_level_per_eV_per_atom_of_its_element": {"Ca 3d": 0.21, "Pd 4d": 0.28, "Sn 5s": 0.069, "Sn 5p": 0.57}}, "structure": {"cell": {"a": 13.865, "b": 8.005, "c": 9.252}, "sites": [["Ca", "8g", 0.1569, 0.1738, 0.25], ["Pd", "4c", 0, 0.8573, 0.25], ["Pd", "8f", 0, 0.3343, 0.0364], ["Pd", "8g", 0.0971, 0.552, 0.25], ["Pd", "16h", 0.1666, 0.1711, 0.5816], ["Sn", "4a", 0, 0, 0], ["Sn", "8e", 0.3211, 0, 0]], "relaxed_in": "r²SCAN", "starting_structure": "a guess, made by putting other elements into another crystal's structure, and relaxing or resizing it with learned potentials"}, "ground_state": {"method": "r²SCAN", "program": "our DFT code", "energy_above_hull_meV_per_atom": 0, "magnetic_order": "none"}, "notes_on_the_results": {"notes": ["Within 1.5 eV of the Fermi level the density of states, per eV and atom and averaged over about 0.1 eV, is highest (1.63) at the lower end of that range. Within 1.5 eV of the Fermi level it is lowest (0.28) at +1.00 eV."]}, "run_times": {"this_property": ["Our DFT code, r²SCAN single point with density of states, 2 runs (28 atoms, 100 k-points, 700-point k-mesh for the density of states): 4.1 to 4.3 min each on 16 vCPUs (Intel Xeon).", "Of these, the runs added for the analysis of the shells (methods run: r²SCAN) used 66 vCPU-minutes.", "Of these, the runs added for the analysis of the Fermi level (methods run: r²SCAN) used 69 vCPU-minutes.", "A calculation may also rest on runs that weren't added for it."]}}